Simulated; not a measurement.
{"subject": "a clean grain boundary", "material": "RhAl (CsCl type)", "boundary": "Σ53 (6-41)[11-2] symmetric tilt boundary", "method": "Plane-wave PAW DFT in our DFT code, at 0 K, without vibrations or spin–orbit coupling. The cell is a periodic bicrystal of 116 atoms, with two equivalent boundaries about 12 Å apart. r²SCAN relaxed its atoms (to 0.01 eV/Å, from a shaken start in place of the program's test for saddles) and its third vector, with the other two held at r²SCAN's bulk lattice. The boundary's energy is the bicrystal's excess over the perfect crystal, on the same k-points in the plane. The work of separation is the energy to part one boundary into two faces in the same repeat, so it has no plastic work and no larger reconstruction. The faces are as the cut leaves them, and may keep part of the boundary. r²SCAN relaxed the faces on a coarser mesh, and their energy is on the bicrystal's. The values in PBEsol and RPBE are single points on r²SCAN's structures, scaled evenly to each method's own bulk volume. The bicrystal's mesh has 50 k-points, a Gaussian smearing of 0.15 eV is extrapolated to none, and the smooth cutoff's middle is 450 eV in r²SCAN, 450 eV in PBEsol and 450 eV in RPBE. The search for lower electronic states was on for these energies.", "search": "Potentials only proposed the structures. 546 trials, many with annealing, varied the grains' slide and the boundary's number of atoms, in repeats of up to 2 coincidence cells, at the crystal's own composition. Most ran on the learned potential NEP89, and the learned potential PET-MAD ranked the best. The first two searches, which were independent, ended on the same energy. r²SCAN relaxed 4 candidates, and this is the lowest that ended soundly, or the simplest within 0.003 J/m² plus 0.7% of it. The cut is the weakest that the potential found among 108 flat and wavy ones.", "lab_check": "Our energies of conducting compounds' boundaries have no lab check, as we found no usable measurement.", "our_tests": "These are of samples from all our crystals. Of 62 boundaries searched again, about three times as long and from other seeds, 4 fell by 3 to 5% in energy and no other by over 1%. In 30, grains 1.7 times as thick changed the energy by 1.3% on average (at most 6.5%), and the excess volume by 0.03 Å (10% of its mean). Relaxing 13 again, with no symmetry and the program's own tolerances and test for saddles, left 12 within 0.5%, while one grain of the other transformed. On six, VASP's r²SCAN was within 3% of our DFT code's in the work of separation, and in the energy within 4%, or 0.003 J/m² for a twin of 0.02.", "doubts": ["Its work of separation is an upper bound, as a larger repeat or a further search may find a weaker cut."], "geometry": {"relation": "The upper grain is the lower one turned by 180° about the boundary's normal.", "disorientation_deg": 27.5, "lower_grain's_directions": {"x": "[11-2]", "y": "[7 13 10]"}, "r²SCAN_lattice_constants_A": [2.979, 2.979, 2.979], "in_series": ["symmetric tilt about [11-2], at 27.5° (the tilt angle, which is 0° on (1-10))"]}, "boundary_energy_J_m2": {"r²SCAN": 1.688, "PBEsol": 1.65, "RPBE": 1.43}, "work_of_separation_J_m2": {"r²SCAN": 2.82, "PBEsol": 3.01, "RPBE": 2.27}, "agreement": "The methods agree on the sign of the boundary's energy, and span 15% of r²SCAN's value. The methods agree on the sign of the work of separation, and span 26% of r²SCAN's value.", "r²SCAN_form": {"about": "A bond joins unlike atoms within 3.22 Å, so any between like atoms go uncounted. An atom is disturbed if its nearest shells, of twelve or more atoms, lie, as a root mean square, over a tenth of the shortest bond from their places in either grain. A hole's radius is the distance from its middle to the nearest nucleus. Counts are for one boundary.", "excess_volume_A3_per_A2": 0.43, "repeat_in_coincidence_cells": 1, "repeat's_area_A2": 64.6, "the_boundary's_plane_is": "no mirror or glide plane", "disturbed_atoms_per_nm2": 35.6, "net_bonds_missing_per_nm2": 12.4, "bonds_cut_in_separation_per_nm2": 24.8, "shortest_distances_A": {"bicrystal": {"Al–Al": 2.49, "Al–Rh": 2.36, "Rh–Rh": 2.69}, "bulk": {"Al–Al": 2.98, "Al–Rh": 2.58, "Rh–Rh": 2.98}}, "roomiest_hole's_radius_A": {"bicrystal": 2.25, "bulk": 1.67}}, "r²SCAN_sites": {"about": "The 12 most disturbed of the boundary's unlike sites, and then the bulk's.", "columns": ["element", "height_over_the_boundary_A", "in_each_repeat", "bonds", "shortest_bond_A", "mean_bond_A", "voronoi_volume_A3"], "rows": [["Rh", 0.24, 1, 6, 2.36, 2.46, 12.9], ["Al", -0.98, 1, 6, 2.44, 2.64, 14.2], ["Al", 0.25, 1, 7, 2.46, 2.53, 13.2], ["Al", 1.5, 1, 6, 2.46, 2.55, 14.0], ["Al", 0.29, 1, 9, 2.61, 2.85, 16.7], ["Rh", -1.06, 1, 6, 2.46, 2.57, 14.6], ["Rh", 0.96, 1, 8, 2.51, 2.71, 15.8], ["Al", -1.07, 1, 7, 2.45, 2.68, 15.2], ["Rh", 0.25, 1, 7, 2.52, 2.59, 14.3], ["Rh", 0.37, 1, 9, 2.61, 2.73, 15.2], ["Rh", 1.63, 1, 6, 2.44, 2.57, 14.3], ["Al", 0.22, 1, 8, 2.6, 2.69, 15.0], ["Rh", "bulk", null, 8, 2.58, 2.58, 13.2], ["Al", "bulk", null, 8, 2.58, 2.58, 13.2]]}, "r²SCAN_other_forms": [{"repeat_in_coincidence_cells": 1, "boundary_energy_J_m2": 1.692, "excess_volume_A3_per_A2": 0.47}, {"repeat_in_coincidence_cells": 2, "boundary_energy_J_m2": 1.76, "excess_volume_A3_per_A2": 0.46}], "r²SCAN_structure": {"about": "The relaxed bicrystal, in Cartesian Å. One boundary lies at z = 12.30, and the other at about 0.", "cell": [[7.296, 0.0, 0.0], [-1.216, 8.853, 0.0], [0.0, 0.0, 24.596]], "atoms": ["Al 5.42 6.79 0.22", "Rh 5.43 4.18 0.24", "Al 0.53 5.05 0.25", "Rh 2.98 5.90 0.25", "Al 3.06 8.54 0.29", "Rh 0.57 7.73 0.37", "Rh 6.66 0.52 0.96", "Al 1.84 1.30 1.50", "Rh 4.24 2.10 1.63", "Al 6.72 2.88 1.80", "Rh 1.81 3.79 1.98", "Al 4.17 4.63 2.20", "Rh -0.62 5.51 2.38", "Al 1.79 6.36 2.43", "Rh 4.24 7.15 2.65", "Al -0.64 7.99 2.76", "Rh 1.81 8.76 3.14", "Al 5.48 0.76 3.26", "Rh 0.60 1.62 3.62", "Al 3.05 2.45 3.78", "Rh 5.48 3.31 4.02", "Al 0.61 4.15 4.16", "Rh 3.03 4.99 4.40", "Al 5.45 5.84 4.55", "Rh 0.60 6.65 4.76", "Al 3.05 7.48 4.95", "Rh 5.48 8.33 5.16", "Al 1.84 0.28 5.38", "Rh 4.27 1.12 5.59", "Al 6.69 1.97 5.83", "Rh 1.83 2.80 6.02", "Al 4.27 3.65 6.21", "Rh -0.60 4.48 6.42", "Al 1.82 5.33 6.63", "Rh 4.26 6.16 6.79", "Al -0.59 6.99 7.00", "Rh 1.83 7.83 7.22", "Al 4.26 8.67 7.44", "Rh 0.62 0.63 7.66", "Al 3.05 1.49 7.86", "Rh 5.48 2.31 8.04", "Al 0.65 3.14 8.27", "Rh 3.08 4.00 8.41", "Al 5.49 4.82 8.69", "Rh 0.61 5.67 8.85", "Al 3.05 6.51 9.06", "Rh 5.50 7.34 9.21", "Al 0.62 8.20 9.57", "Rh 4.28 0.20 9.67", "Al 6.74 0.96 10.03", "Rh 1.85 1.81 10.11", "Al 4.31 2.60 10.37", "Rh 6.72 3.41 10.43", "Al 1.97 4.32 10.61", "Rh 4.34 5.20 10.89", "Al -0.63 6.30 11.23", "Rh 1.85 6.87 11.24", "Al 4.29 7.74 11.32", "Al 0.66 2.07 12.52", "Rh 0.65 4.67 12.53", "Al 5.55 3.81 12.55", "Rh 3.10 2.95 12.55", "Al 3.02 0.32 12.59", "Rh 5.51 1.13 12.67", "Rh -0.58 8.34 13.26", "Al 4.24 7.55 13.80", "Rh 1.84 6.75 13.93", "Al -0.64 5.97 14.09", "Rh 4.27 5.07 14.28", "Al 1.91 4.22 14.50", "Rh 6.70 3.35 14.67", "Al 4.29 2.50 14.73", "Rh 1.84 1.70 14.95", "Al 6.72 0.86 15.05", "Rh 4.27 0.09 15.44", "Al 0.60 8.09 15.55", "Rh 5.48 7.23 15.92", "Al 3.03 6.40 16.08", "Rh 0.60 5.55 16.32", "Al 5.47 4.70 16.46", "Rh 3.05 3.86 16.70", "Al 0.63 3.01 16.85", "Rh 5.48 2.20 17.06", "Al 3.03 1.37 17.25", "Rh 0.60 0.53 17.45", "Al 4.24 8.57 17.68", "Rh 1.81 7.73 17.89", "Al -0.61 6.88 18.13", "Rh 4.25 6.05 18.32", "Al 1.81 5.21 18.51", "Rh 6.68 4.37 18.72", "Al 4.26 3.52 18.92", "Rh 1.82 2.69 19.09", "Al 6.67 1.87 19.30", "Rh 4.25 1.02 19.51", "Al 1.82 0.18 19.73", "Rh 5.46 8.22 19.95", "Al 3.03 7.37 20.16", "Rh 0.60 6.54 20.34", "Al 5.43 5.72 20.56", "Rh 3.00 4.85 20.71", "Al 0.59 4.03 20.99", "Rh 5.47 3.18 21.15", "Al 3.03 2.34 21.36", "Rh 0.58 1.51 21.51", "Al 5.46 0.65 21.87", "Rh 1.80 8.66 21.97", "Al -0.66 7.89 22.33", "Rh 4.23 7.04 22.41", "Al 1.77 6.25 22.67", "Rh -0.64 5.44 22.72", "Al 4.11 4.53 22.90", "Rh 1.74 3.66 23.19", "Al 6.71 2.55 23.53", "Rh 4.23 1.98 23.54", "Al 1.79 1.12 23.62"]}, "run_times": ["search for the boundary's low forms, on the learned potential NEP89 (in LAMMPS) and the learned potential PET-MAD, 2 runs: 529 to 543 s each on 16 vCPUs (AMD EPYC, Intel Xeon).", "r²SCAN relaxation of the bulk, in our DFT code (2 atoms): 17 s on 16 vCPUs (AMD EPYC).", "r²SCAN relaxation of one form of the boundary, with single points of it and of the perfect crystal, in our DFT code, 3 runs (116 atoms): 403 to 574 s each on 16 vCPUs (AMD EPYC, Intel Xeon).", "r²SCAN relaxation of one form of the boundary, with single points of it and of the perfect crystal, in our DFT code (236 atoms): 541 s on 32 vCPUs (AMD EPYC).", "r²SCAN single points of the bicrystal and the perfect crystal, in our DFT code, 3 runs (116 to 236 atoms): 689 to 1,733 s each on 32 vCPUs (AMD EPYC).", "search for the weakest cut, on the learned potential PET-MAD (116 atoms): 95 s on 16 vCPUs (AMD EPYC).", "r²SCAN relaxation and single point of the cleaved cell, in our DFT code (116 atoms): 738 s on 32 vCPUs (AMD EPYC).", "PBEsol relaxation of the bulk, in our DFT code (2 atoms): 13 s on 16 vCPUs (AMD EPYC).", "PBEsol single points of the bicrystal and the perfect crystal, in our DFT code (116 atoms): 888 s on 16 vCPUs (AMD EPYC).", "PBEsol single point of the cleaved cell, in our DFT code (116 atoms): 255 s on 32 vCPUs (AMD EPYC).", "RPBE relaxation of the bulk, in our DFT code (2 atoms): 14 s on 16 vCPUs (AMD EPYC).", "RPBE single points of the bicrystal and the perfect crystal, in our DFT code (116 atoms): 503 s on 16 vCPUs (Intel Xeon).", "RPBE single point of the cleaved cell, in our DFT code (116 atoms): 291 s on 32 vCPUs (AMD EPYC)."]}